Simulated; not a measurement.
{"formula": "BaNi2S3", "space_group": "P4_12_12", "property": "effective masses", "method": {"name": "r²SCAN without spin–orbit coupling or phonons, as the bare bands' conductivity masses, averaged over each edge's carriers at 300 K", "program": "The DFT code and BoltzTraP2 26.3.1", "known_error": "We have no test on the edges of a gap that may lie between d levels, whose masses depend strongly on the functional."}, "notes": ["A carrier's mass is the harmonic mean over directions.", "The distance to the next band is the least at one k-point, among the states within 0.1 eV of the edge.", "Coordinates of k are in the reciprocal axes of the conventional cell."], "caution": "Some of these results are doubtful; see the notes after them.", "structure": {"cell": {"a": 6.503, "c": 11.927}, "sites": [["Ba", "4a", 0.1742, 0.1742, 0], ["Ni", "8b", 0.0096, 0.2522, 0.3749], ["S", "4a", 0.7407, 0.7407, 0], ["S", "8b", 0.1697, 0.2586, 0.7396]], "relaxed_in": "r²SCAN", "starting_structure": "a guess, made by putting other elements into another crystal's structure, and relaxing or resizing it with learned potentials"}, "values": {"electron_mass_mₑ": 1.3, "electron_masses_by_direction_mₑ": {"in the ab plane": 1.7, "along c": 0.84}, "electron_density_of_states_mass_mₑ": 3.9, "effective_density_of_conduction_states_at_300_K_per_cm3": 1.9e+20, "conduction_bottom_at": "near k = (0.31, 0.31, 0)", "distance_to_the_next_conduction_band_eV": 0.03, "hole_mass_mₑ": 2.2, "hole_masses_by_direction_mₑ": {"in the ab plane": 1.8, "along c": 4.3}, "hole_density_of_states_mass_mₑ": 2.1, "effective_density_of_valence_states_at_300_K_per_cm3": 7.5e+19, "valence_top_at": "Γ", "distance_to_the_next_valence_band_eV": 0.0}, "ground_state": {"method": "r²SCAN", "program": "dft", "energy_above_hull_meV_per_atom": 36, "magnetic_order": "none"}, "notes_on_the_results": {"notes": ["The gap of these bands, 0.52 eV, is well under HSE06's with spin–orbit coupling, 2.12, but HSE06 can overstate the gaps of such compounds, so either may be the nearer.", "The remaining notes are on the crystal's structure and ground state.", "At its size, the gap in r²SCAN is typically 20 to 40% too narrow, by our tests, and can be under half the real one."]}, "run_times": {"this_property": ["r²SCAN single point with band energies, 6 runs (24 atoms, 72 k-points): from 19 s (bands at 18 k-points) to 2.4 min (bands at 320 k-points) on 16 vCPUs (AMD EPYC), summing to 9.0 min.", "r²SCAN single point with band energies (24 atoms, 72 k-points, bands at 1 k-point): 17 s on 4 vCPUs (AMD EPYC).", "BoltzTraP2, band interpolation and Boltzmann transport (24 atoms, 10 bands, 597 irreducible k-points): 14 s on 4 vCPUs (AMD EPYC).", "Together these used 2.4 vCPU-hours."]}}